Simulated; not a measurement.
{"material": "amorphous Si₄₁Al₃₆Y₂₃ oxynitride with 39% N", "family": "silicate, aluminate and oxynitride glasses", "design": {"Al": 36, "Mg": 0, "Sr": 0, "La": 0, "Y": 23, "Sc": 0, "Ta": 0, "Ti": 0, "nitrogen": 39}, "nominal_atomic_percent": {"Si": 16.89, "Al": 14.83, "Y": 9.48, "O": 35.86, "N": 22.93}, "method": "One small cell of this glass, which a learned potential quenched from the melt. r²SCAN in the DFT code relaxed the atoms without spin, in a cell whose volume the potential had set, and HSE06 was run on the result. A gap lies between a cell's highest filled and lowest empty levels at Γ, so tail and defect states count. The formation energy is from the elements' crystals and O₂ and N₂ molecules, with no correction. The quench is many orders of magnitude faster than any real melt's, and the glass has no hydrogen or pores, so a deposited film may be denser or lighter. This composition may crystallise, unmix or lose nitrogen when it is really melted.", "check_against_measurements": "None of these values has been checked against measurements.", "atoms_in_the_cell": {"Al": 12, "N": 19, "O": 28, "Si": 14, "Y": 7}, "shows_crystalline_order": false, "formation_energy_ev_per_atom": -2.39, "r2scan_gap_ev": 3.657, "hse06_gap_ev": 4.535, "relaxation": {"converged": true, "steps": 8, "energy_change_ev": -0.096, "largest_force_left_ev_per_angstrom": 0.03}, "structure_from_the_learned_potential": {"cubic_cell_side_angstrom": 9.946, "positions_angstrom": {"Al": [[8.919, 0.157, 7.172], [5.632, 1.149, 6.585], [8.448, 7.156, 8.55], [4.007, 9.314, 8.201], [2.72, 2.108, 3.848], [4.158, 1.082, 0.989], [9.191, 0.267, 1.247], [0.616, 4.774, 9.052], [4.744, 8.43, 1.149], [9.486, 7.93, 3.257], [4.297, 3.338, 8.247], [0.149, 7.905, 5.994]], "N": [[1.221, 3.96, 0.78], [9.636, 8.302, 7.812], [6.906, 9.67, 7.501], [4.348, 3.053, 4.024], [6.035, 7.856, 2.318], [5.492, 5.619, 4.062], [0.376, 3.73, 7.561], [4.906, 4.999, 8.697], [1.723, 6.881, 5.892], [4.706, 7.885, 7.329], [3.543, 2.368, 9.636], [5.116, 9.69, 9.767], [3.817, 7.884, 3.949], [9.055, 5.745, 9.427], [8.275, 4.348, 5.765], [3.954, 4.555, 1.54], [2.599, 5.316, 3.737], [1.459, 7.885, 3.126], [6.623, 5.545, 0.793]], "O": [[7.191, 2.762, 3.532], [0.486, 0.696, 8.181], [1.809, 6.035, 9.23], [2.565, 0.393, 4.109], [8.451, 3.621, 0.997], [9.616, 9.618, 5.571], [7.613, 3.816, 8.404], [0.386, 9.129, 0.445], [3.047, 3.918, 7.095], [5.625, 2.79, 7.171], [9.834, 1.74, 2.013], [8.579, 6.831, 2.152], [2.71, 2.109, 2.061], [8.872, 9.527, 2.853], [1.347, 2.52, 4.943], [6.351, 8.015, 5.117], [3.96, 0.775, 7.137], [9.234, 6.967, 4.729], [9.797, 4.069, 3.2], [5.387, 1.307, 2.218], [4.111, 6.917, 0.541], [7.223, 6.883, 7.295], [7.878, 0.555, 0.087], [7.345, 8.013, 9.832], [5.991, 0.994, 4.891], [3.383, 9.429, 1.723], [8.537, 1.834, 6.638], [2.384, 8.789, 8.627]], "Si": [[4.17, 4.653, 3.414], [4.933, 5.441, 0.355], [5.456, 7.364, 3.89], [5.713, 2.026, 3.636], [7.869, 4.661, 9.835], [2.831, 3.292, 0.933], [6.77, 9.608, 9.303], [9.884, 3.34, 1.735], [2.767, 9.048, 3.216], [0.819, 9.145, 8.833], [6.235, 8.114, 6.76], [7.188, 7.096, 1.352], [2.431, 6.903, 4.352], [8.71, 3.419, 7.132]], "Y": [[9.002, 1.421, 4.252], [1.918, 2.029, 7.078], [7.771, 4.904, 3.626], [6.227, 4.88, 6.65], [2.032, 6.212, 1.428], [3.16, 6.332, 7.663], [0.729, 4.693, 5.308]]}}, "structure_relaxed_by_dft": {"cubic_cell_side_angstrom": 9.946, "positions_angstrom": {"Al": [[8.912, 0.146, 7.161], [5.65, 1.156, 6.573], [8.456, 7.155, 8.552], [4.006, 9.298, 8.154], [2.731, 2.102, 3.86], [4.166, 1.091, 0.986], [9.178, 0.281, 1.229], [0.619, 4.783, 9.066], [4.748, 8.436, 1.134], [9.477, 7.942, 3.272], [4.316, 3.332, 8.257], [0.134, 7.877, 5.991]], "N": [[1.224, 3.954, 0.789], [9.644, 8.29, 7.804], [6.91, 9.658, 7.497], [4.349, 3.052, 4.051], [6.04, 7.88, 2.309], [5.498, 5.627, 4.064], [0.365, 3.751, 7.563], [4.898, 4.997, 8.703], [1.702, 6.854, 5.894], [4.711, 7.865, 7.3], [3.548, 2.367, 9.644], [5.111, 9.695, 9.744], [3.812, 7.871, 3.939], [9.059, 5.758, 9.447], [8.239, 4.345, 5.792], [3.951, 4.551, 1.549], [2.599, 5.321, 3.747], [1.443, 7.882, 3.158], [6.627, 5.547, 0.798]], "O": [[7.17, 2.803, 3.484], [0.485, 0.684, 8.14], [1.811, 6.041, 9.254], [2.595, 0.388, 4.102], [8.455, 3.628, 1.003], [9.548, 9.579, 5.54], [7.62, 3.811, 8.425], [0.382, 9.167, 0.421], [3.067, 3.931, 7.099], [5.627, 2.784, 7.174], [9.817, 1.743, 2.028], [8.561, 6.828, 2.186], [2.713, 2.113, 2.076], [8.843, 9.524, 2.826], [1.371, 2.524, 4.956], [6.364, 8.01, 5.108], [3.975, 0.775, 7.114], [9.223, 6.934, 4.715], [9.792, 4.053, 3.213], [5.375, 1.3, 2.234], [4.133, 6.907, 0.54], [7.236, 6.889, 7.295], [7.874, 0.583, 0.058], [7.361, 8.027, 9.839], [6.053, 1.024, 4.88], [3.375, 9.418, 1.711], [8.544, 1.831, 6.634], [2.388, 8.796, 8.617]], "Si": [[4.166, 4.647, 3.438], [4.941, 5.427, 0.36], [5.453, 7.372, 3.879], [5.713, 2.049, 3.63], [7.872, 4.666, 9.844], [2.832, 3.284, 0.943], [6.764, 9.615, 9.293], [9.88, 3.343, 1.746], [2.767, 9.038, 3.211], [0.823, 9.151, 8.811], [6.244, 8.111, 6.754], [7.193, 7.098, 1.354], [2.42, 6.903, 4.362], [8.7, 3.409, 7.144]], "Y": [[8.915, 1.4, 4.241], [1.927, 2.057, 7.087], [7.786, 4.934, 3.653], [6.215, 4.876, 6.668], [2.091, 6.208, 1.449], [3.157, 6.304, 7.674], [0.744, 4.682, 5.319]]}}, "run_times": ["a learned potential's quench at 7 K/ps in LAMMPS, 4 melts to a run, 4 runs (398 atoms): 4,064 to 5,175 s each on 4 vCPUs (AMD EPYC).", "a learned potential's quench of 6 small cells in LAMMPS (80 atoms): 308 s on 4 vCPUs (AMD EPYC).", "r²SCAN relaxation, 6 runs (78 to 80 atoms): 30 to 66 s each on 16 vCPUs (Intel Xeon).", "r²SCAN single point, 6 runs (78 to 80 atoms): 6 to 21 s each on 16 vCPUs (AMD EPYC, Intel Xeon).", "HSE06 single point, 6 runs (78 to 80 atoms): 20 to 33 s each on 16 vCPUs (Intel Xeon)."]}